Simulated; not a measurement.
{"formula": "Ra2LaPaO6", "space_group": "C2/m", "property": "Bader charges", "method": {"name": "r²SCAN, with Bader's analysis of the density", "program": "our DFT code", "known_error": "In our tests on over 100 crystals, our DFT code's and VASP's mean charges of an element differed by 0.01 e in the median, and by about 0.3 e at most, in perchlorates, where our DFT code's match a calculation with all the electrons."}, "notes": ["A Bader charge is not an oxidation state: in a salt it's usually smaller, and in an alloy it also counts how the atoms share the space.", "Our own script averages the atoms' charges, and gives any maximum of the density on a bond between two like atoms of a non-metal or metalloid to those atoms.", "The values leave out spin–orbit coupling.", "The remaining notes are on the crystal's structure and ground state.", "Nearly all the compounds of Ra from which the hull is built are copies of like elements' compounds, so a missing competing phase is likelier than usual.", "Few compounds of Pa have been made, so a missing competing phase is likelier than usual.", "Where empty 5f levels set the gap, that in r²SCAN can be far narrower than a hybrid functional's, and we haven't tested it against measurement.", "With spin–orbit coupling a gap in r²SCAN is usually too narrow, so it needn't be nearer the real one than the gap without."], "values": {"mean_charges_e": {"Ra": 1.61, "La": 2.11, "Pa": 2.89, "O": -1.37}, "mean_basin_volumes_Å3": {"Ra": 28.1, "La": 18.3, "Pa": 15.5, "O": 15.8}}, "structure": {"cell": {"a": 11.041, "b": 6.377, "c": 6.445, "beta": 125.39}, "sites": [["Ra", "4i", 0.2491, 0, 0.7407], ["La", "2a", 0, 0, 0], ["Pa", "2d", 0, 0.5, 0.5], ["O", "4i", 0.2636, 0, 0.186], ["O", "8j", 0.0437, 0.2604, 0.3074]], "relaxed_in": "r²SCAN", "starting_structure": "a guess, made by putting other elements into a known structure and scaling its cell"}, "ground_state": {"method": "r²SCAN", "program": "our DFT code", "energy_above_hull_meV_per_atom": 0, "magnetic_order": "none"}, "run_times": {"this_property": ["Our DFT code, r²SCAN single point with Bader charges (10 atoms, 192 k-points): 43 s on 4 vCPUs (Intel Xeon)."]}}